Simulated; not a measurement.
{"material": "I4₁/amd Sn(110) on R-3m GaGeTe(0001)", "family": "metals on semiconductors and insulators", "design": {"substrate": "GaGeTe", "film": "Sn", "fit": 1}, "method": "One abrupt interface between two stoichiometric slabs in vacuum, at 0 K, with the film strained to the substrate. Indices are on the axes of each space group's standard setting. Each crystal was relaxed beforehand in r²SCAN+rVV10 in VASP. The learned potential PET-MAD ranked its faces and endings, and with D3 chose the arrangement, and but for magnetic metals and some other magnets set the film's thinning and inner displacements and each slab's far face, which DFT holds as they are. r²SCAN+rVV10 in our DFT code (PAW, 480 eV, dipole correction) relaxed up to 6 Å on each side of the interface, and the same atoms of each slab alone, for up to three pairs of endings. The values are those of the pair with the highest work of separation less the cost of its two cuts, which is the potential's less what the bare slabs gain in DFT. Band edges are those of the unstrained bulk crystals in HSE06, plus any spin–orbit shift from r²SCAN in VASP, lined up by the atoms' potentials in each slab's middle, and followed to the interface along any field there.", "check_against_measurements": {"summary": "The barriers were compared with published measurements on 249 pairs, whatever face was measured and with a pair's two barriers related by its measured gap, and were 0.45 eV off for electrons and 0.53 for holes (root mean square), with the largest misses on wide gaps. Their differences between two substrates under one metal beat predicting none, though for electrons only narrowly without the gaps of over 5 eV, but those between two metals on one substrate didn't: they were 0.44 eV off against 0.38, though 70% of those measured at 0.2 eV or more had the right sign. The works were compared with those of 62 pairs, mostly from liquid drops on ceramics or glass and then raised by 28% (the median by which the solid metals' calculated surface energies exceed their liquids' measured surface tensions), and were 0.76 J/m² too high on average, most of all on nitrides, SiC and diamond, and their differences were worse than predicting none (1.04 against 0.54 J/m²). The dipole is unchecked. Where two metals' barriers were calculated to differ by 0.65 eV or more, the measured difference was typically a third of that, so a ranking of metals is the calculation's, and may not hold in real contacts. The 25 electron barriers that were calculated at 0.6 eV or less, with 1.5 eV or more for holes, were 0.5 eV too low on average. About a fifth of the library was added after this comparison: most of its magnets, ordered alloys and semimetals, every crystal of over 24 atoms, and those with Pr, Nd or a noble gas. Eleven electron barriers with those metals, seven of them Cr's, were then 0.77 eV off, or 0.43 without Cr on BN, which was 2.2 eV too low. Three more were stopped unfinished.", "properties": {"electron barrier": {"bar": "missed, with an error in a change of substrate of 0.63 eV, against a bar of 0.40 and 1.31 for predicting no change", "least_change_taken_as_resolved": "0.65 eV"}, "hole barrier": {"bar": "missed, with an error in a change of substrate of 0.80 eV, against a bar of 0.40 and 1.71 for predicting no change", "least_change_taken_as_resolved": "0.8 eV"}}, "failed": {"a barrier's change between two metals on one substrate": "an error of 0.44 eV, against a bar of 0.40 and 0.38 for predicting no change", "work of separation": "an error in a change of 1.04 J/m², against a bar of 0.45 and 0.54 for predicting no change"}}, "known_limit": "Against measurements of liquid metals on crystals with a gap, this method's works of separation did worse than predicting no change. They are those of ideal, clean faces, and can be many times the measured ones, above all on diamond, SiC and nitrides. Our DFT code often warns that a k-mesh, which is shifted off Γ, lacks the crystal's symmetry. For 107 bulk crystals with that warning, the HSE06 gaps were within 0.1 eV of VASP's. Its effect on the slabs is untested.", "warnings": ["Spin–orbit coupling may close or invert GaGeTe's gap, which these edges don't allow for, so they may be out by a few tenths of an eV.", "Nothing tests whether the two crystals would react, or whether this interface could be grown. Other faces, endings or oxygen contents can give very different values."], "caution": "Some of these results are doubtful; see the notes after them.", "substrate": {"formula": "GaGeTe", "space_group": "R-3m", "lattice_lengths_A": [4.054, 4.054, 35.182], "face": "(0001)", "cells_in_the_ending": 1, "outer_planes_before_relaxing": "Te, Ga at 1.3 Å", "hse06_gap_eV": 0.8, "r2scan_rvv10_gap_without_spin_orbit_coupling_eV": 0.51, "spin_orbit_coupling_included": true, "bare_ionisation_energy_eV": 4.62, "bare_electron_affinity_eV": 3.82}, "film": {"formula": "Sn", "space_group": "I4_1/amd", "lattice_lengths_A": [5.836, 5.836, 3.185], "face": "(110)", "cells_in_the_ending": 1, "outer_planes_before_relaxing": "Sn, Sn at 2.1 Å", "note": "The lattice lengths are the unstrained crystal's, and the bare levels the strained film's.", "bare_work_function_eV": 4.53}, "fit": "9 cells of Sn(110) on 8 of GaGeTe(0001), with [1-10] along [1-210], in 113.9 Å² and 150 atoms; the film is strained by −1.8% and −2.0% in the plane and +1.6% along its normal", "values": {"electron_barrier_eV": 0.49, "hole_barrier_eV": 0.31, "work_of_separation_J_per_m2": 0.29, "shortest_distance_across_A": 3.72, "interface_dipole_eV": 0.23}, "standard_errors": {}, "definitions": {"electron_barrier_eV": "The substrate's conduction edge less the Fermi level.", "hole_barrier_eV": "The Fermi level less the substrate's valence edge.", "work_of_separation_J_per_m2": "The energy to part the interface into two relaxed slabs, with the film still strained.", "shortest_distance_across_A": "The shortest distance between an atom of the substrate and one of the film.", "interface_dipole_eV": "How far joining raises the film's levels against the substrate's, from where a common vacuum level puts them."}, "search": ["the learned potential PET-MAD, with D3's dispersion, relaxed 32 placings, and has a work of separation of 0.26 J/m² for this one", "GaGeTe ends, before relaxing and in one cell of its face, in Te, Ga at 1.3 Å", "Sn ends, before relaxing and in one cell of its face, in Sn, Sn at 2.1 Å"], "other_endings": [], "bonding": "shortest distance across 3.72 Å (Sn–Te, the film's atom first); contacts within 1.17 times their covalent radii and 0.7 Å of both atoms' shortest: none", "structure": {"cell_A": [[-8.108, 0.0, 0.0], [4.054, -14.043, 0.0], [0.0, 0.0, 48.0]], "symbols": "Te Ga Ge Ge Ga Te Te Ga Ge Ge Ga Te Te Ga Ge Ge Ga Te Te Ga Ge Ge Ga Te Te Ga Ge Ge Ga Te Te Ga Ge Ge Ga Te Te Ga Ge Ge Ga Te Te Ga Ge Ge Ga Te Te Ga Ge Ge Ga Te Te Ga Ge Ge Ga Te Te Ga Ge Ge Ga Te Te Ga Ge Ge Ga Te Te Ga Ge Ge Ga Te Te Ga Ge Ge Ga Te Te Ga Ge Ge Ga Te Te Ga Ge Ge Ga Te Sn Sn Sn Sn Sn Sn Sn Sn Sn Sn Sn Sn Sn Sn Sn Sn Sn Sn Sn Sn Sn Sn Sn Sn Sn Sn Sn Sn Sn Sn Sn Sn Sn Sn Sn Sn Sn Sn Sn Sn Sn Sn Sn Sn Sn Sn Sn Sn Sn Sn Sn Sn Sn Sn", "substrate_atoms": 96, "positions_from_the_learned_potential_A": [[-2.02, -10.53, 7.05], [0.01, -9.36, 8.31], [0.0, -9.36, 10.73], [-2.03, -8.19, 11.54], [-2.03, -8.19, 13.96], [-0.0, -7.02, 15.22], [-2.03, -8.19, 18.79], [-4.05, -7.02, 20.05], [-0.0, -7.02, 22.48], [-0.0, -9.36, 23.29], [-0.01, -9.36, 25.72], [-2.05, -8.19, 26.98], [-4.05, -7.02, 7.05], [-2.02, -5.85, 8.31], [-2.03, -5.85, 10.73], [-4.05, -4.68, 11.54], [-4.05, -4.68, 13.96], [-2.03, -3.51, 15.22], [-4.05, -4.68, 18.79], [-6.08, -3.51, 20.05], [-2.03, -3.51, 22.48], [-2.03, -5.85, 23.28], [-2.02, -5.85, 25.71], [-4.04, -4.68, 26.99], [-6.07, -3.51, 7.05], [-4.05, -2.34, 8.31], [-4.05, -2.34, 10.73], [-6.08, -1.17, 11.54], [-6.08, -1.17, 13.96], [-4.05, -0.0, 15.22], [-6.08, -1.17, 18.79], [-8.11, -0.0, 20.05], [-4.05, -0.0, 22.48], [-4.06, -2.34, 23.29], [-4.06, -2.34, 25.72], [-6.1, -1.17, 26.98], [2.03, -10.53, 7.05], [-4.05, -9.36, 8.31], [-4.05, -9.36, 10.73], [2.03, -8.19, 11.54], [2.03, -8.19, 13.96], [-4.05, -7.02, 15.22], [2.03, -8.19, 18.79], [0.0, -7.02, 20.05], [-4.05, -7.02, 22.48], [-4.06, -9.36, 23.28], [-4.07, -9.36, 25.71], [2.01, -8.19, 26.99], [0.01, -7.02, 7.05], [-6.07, -5.85, 8.31], [-6.08, -5.85, 10.73], [0.0, -4.68, 11.54], [0.0, -4.68, 13.96], [-6.08, -3.51, 15.22], [0.0, -4.68, 18.79], [-2.03, -3.51, 20.05], [-6.08, -3.51, 22.48], [-6.08, -5.85, 23.28], [-6.07, -5.85, 25.72], [0.01, -4.68, 26.99], [-2.02, -3.51, 7.05], [0.01, -2.34, 8.31], [0.0, -2.34, 10.73], [-2.03, -1.17, 11.54], [-2.03, -1.17, 13.96], [-0.0, -0.0, 15.22], [-2.03, -1.17, 18.79], [-4.05, -0.0, 20.05], [-0.0, -0.0, 22.48], [-0.0, -2.34, 23.28], [-0.02, -2.34, 25.71], [-2.05, -1.16, 26.99], [0.01, -14.04, 7.05], [2.03, -12.87, 8.31], [2.03, -12.87, 10.73], [0.0, -11.7, 11.54], [0.0, -11.7, 13.96], [2.03, -10.53, 15.22], [0.0, -11.7, 18.79], [-2.03, -10.53, 20.05], [2.03, -10.53, 22.48], [2.03, -12.87, 23.28], [2.04, -12.87, 25.71], [0.01, -11.71, 26.99], [-4.05, -14.04, 7.05], [-2.02, -12.87, 8.31], [-2.03, -12.87, 10.73], [-4.05, -11.7, 11.54], [-4.05, -11.7, 13.96], [-2.03, -10.53, 15.22], [-4.05, -11.7, 18.79], [2.03, -10.53, 20.05], [-2.03, -10.53, 22.48], [-2.03, -12.87, 23.29], [-2.02, -12.87, 25.72], [-4.04, -11.7, 26.99], [-7.47, -0.95, 40.95], [-1.39, -1.74, 38.92], [0.63, -2.51, 36.76], [-1.26, -0.66, 34.68], [-7.29, -0.88, 32.49], [-1.06, -2.36, 30.53], [0.63, -13.44, 40.95], [-5.44, -0.18, 38.92], [-3.42, -0.95, 36.76], [-1.26, -13.14, 34.68], [0.82, -13.36, 32.54], [-5.08, -0.76, 30.52], [-3.42, -11.88, 40.95], [2.66, -12.66, 38.92], [-3.42, -13.43, 36.76], [2.79, -11.58, 34.7], [-3.29, -11.8, 32.53], [2.98, -13.27, 30.53], [0.63, -10.32, 40.95], [-1.39, -11.1, 38.92], [0.63, -11.87, 36.76], [-1.26, -10.01, 34.69], [0.8, -10.26, 32.54], [-1.1, -11.7, 30.55], [-3.42, -8.76, 40.95], [2.66, -9.54, 38.92], [-3.42, -10.31, 36.76], [-5.32, -8.46, 34.68], [-3.24, -8.69, 32.49], [-5.15, -10.14, 30.53], [0.63, -7.2, 40.95], [-1.39, -7.98, 38.92], [0.63, -8.75, 36.76], [-1.26, -6.9, 34.68], [0.83, -7.12, 32.52], [-1.03, -8.59, 30.52], [-3.42, -5.64, 40.95], [-5.44, -6.42, 38.92], [-3.42, -7.19, 36.76], [-5.32, -5.33, 34.69], [-3.27, -5.56, 32.54], [-5.1, -7.0, 30.52], [0.63, -4.08, 40.95], [-1.39, -4.86, 38.92], [0.63, -5.63, 36.76], [-1.27, -3.78, 34.69], [0.78, -4.01, 32.54], [-1.09, -5.47, 30.55], [-3.42, -2.52, 40.95], [-5.44, -3.3, 38.92], [-3.42, -4.07, 36.76], [-5.32, -2.21, 34.69], [-3.24, -2.45, 32.52], [-5.16, -3.88, 30.55]], "relaxed_positions_A": [[-2.02, -10.53, 7.05], [0.01, -9.36, 8.31], [0.0, -9.36, 10.73], [-2.03, -8.19, 11.54], [-2.03, -8.19, 13.96], [0.0, -7.02, 15.22], [-2.03, -8.19, 18.79], [-4.05, -7.02, 20.05], [0.0, -7.02, 22.48], [-0.0, -9.36, 23.27], [-0.01, -9.36, 25.7], [-2.05, -8.18, 26.96], [-4.05, -7.02, 7.05], [-2.02, -5.85, 8.31], [-2.03, -5.85, 10.73], [-4.05, -4.68, 11.54], [-4.05, -4.68, 13.96], [-2.03, -3.51, 15.22], [-4.05, -4.68, 18.79], [-6.08, -3.51, 20.05], [-2.03, -3.51, 22.48], [-2.02, -5.85, 23.27], [-2.01, -5.84, 25.7], [-4.03, -4.68, 26.97], [-6.07, -3.51, 7.05], [-4.05, -2.34, 8.31], [-4.05, -2.34, 10.73], [-6.08, -1.17, 11.54], [-6.08, -1.17, 13.96], [-4.05, 0.0, 15.22], [-6.08, -1.17, 18.79], [-8.11, 0.0, 20.05], [-4.05, 0.0, 22.48], [-4.06, -2.34, 23.28], [-4.07, -2.34, 25.71], [-6.11, -1.16, 26.96], [2.03, -10.53, 7.05], [-4.05, -9.36, 8.31], [-4.05, -9.36, 10.73], [2.03, -8.19, 11.54], [2.03, -8.19, 13.96], [-4.05, -7.02, 15.22], [2.03, -8.19, 18.79], [0.0, -7.02, 20.05], [-4.05, -7.02, 22.48], [-4.06, -9.36, 23.27], [-4.07, -9.36, 25.7], [2.0, -8.19, 26.97], [0.01, -7.02, 7.05], [-6.07, -5.85, 8.31], [-6.08, -5.85, 10.73], [0.0, -4.68, 11.54], [0.0, -4.68, 13.96], [-6.08, -3.51, 15.22], [0.0, -4.68, 18.79], [-2.03, -3.51, 20.05], [-6.08, -3.51, 22.48], [-6.08, -5.85, 23.28], [-6.07, -5.84, 25.71], [0.02, -4.67, 26.97], [-2.02, -3.51, 7.05], [0.01, -2.34, 8.31], [0.0, -2.34, 10.73], [-2.03, -1.17, 11.54], [-2.03, -1.17, 13.96], [0.0, 0.0, 15.22], [-2.03, -1.17, 18.79], [-4.05, 0.0, 20.05], [0.0, 0.0, 22.48], [-0.0, -2.34, 23.27], [-0.02, -2.34, 25.7], [-2.05, -1.16, 26.97], [0.01, -14.04, 7.05], [2.03, -12.87, 8.31], [2.03, -12.87, 10.73], [0.0, -11.7, 11.54], [0.0, -11.7, 13.96], [2.03, -10.53, 15.22], [0.0, -11.7, 18.79], [-2.03, -10.53, 20.05], [2.03, -10.53, 22.48], [2.03, -12.87, 23.27], [2.05, -12.86, 25.7], [0.02, -11.7, 26.97], [-4.05, -14.04, 7.05], [-2.02, -12.87, 8.31], [-2.03, -12.87, 10.73], [-4.05, -11.7, 11.54], [-4.05, -11.7, 13.96], [-2.03, -10.53, 15.22], [-4.05, -11.7, 18.79], [2.03, -10.53, 20.05], [-2.03, -10.53, 22.48], [-2.02, -12.87, 23.28], [-2.02, -12.86, 25.7], [-4.03, -11.69, 26.98], [-7.48, -0.96, 40.99], [-1.4, -1.74, 38.96], [0.63, -2.51, 36.8], [-1.26, -0.64, 34.74], [-7.29, -0.88, 32.47], [-1.03, -2.39, 30.52], [0.63, -13.44, 40.99], [-5.45, -0.18, 38.96], [-3.42, -0.95, 36.8], [-1.26, -13.12, 34.75], [0.82, -13.36, 32.53], [-5.05, -0.8, 30.51], [-3.42, -11.88, 40.99], [2.66, -12.66, 38.96], [-3.42, -13.43, 36.8], [2.79, -11.56, 34.76], [-3.32, -11.8, 32.51], [2.97, -13.29, 30.51], [0.63, -10.32, 40.99], [-1.4, -11.1, 38.96], [0.63, -11.87, 36.8], [-1.27, -9.99, 34.75], [0.81, -10.26, 32.54], [-1.11, -11.73, 30.57], [-3.42, -8.76, 40.99], [2.66, -9.54, 38.96], [-3.42, -10.31, 36.8], [-5.32, -8.44, 34.74], [-3.24, -8.67, 32.47], [-5.14, -10.16, 30.52], [0.63, -7.2, 40.99], [-1.4, -7.98, 38.96], [0.63, -8.75, 36.8], [-1.27, -6.88, 34.74], [0.83, -7.12, 32.5], [-0.99, -8.64, 30.52], [-3.42, -5.64, 40.99], [-5.45, -6.42, 38.96], [-3.42, -7.19, 36.8], [-5.32, -5.32, 34.76], [-3.29, -5.55, 32.52], [-5.09, -7.03, 30.5], [0.63, -4.08, 40.99], [-1.4, -4.86, 38.96], [0.63, -5.63, 36.8], [-1.27, -3.76, 34.75], [0.77, -4.01, 32.53], [-1.1, -5.51, 30.55], [-3.42, -2.52, 40.99], [-5.45, -3.3, 38.96], [-3.42, -4.07, 36.8], [-5.32, -2.19, 34.74], [-3.23, -2.44, 32.51], [-5.17, -3.91, 30.54]], "largest_force_eV_per_A": 0.011}, "notes_on_the_results": {"warnings": ["In the joined cell, through much of the slab of Sn, some distances between neighbours have changed by about 0.4 Å beyond any strain, so it may no longer have the structure that is named."]}, "run_times": ["structure search with the learned potential PET-MAD and D3 (150 atoms): 269 s on 16 vCPUs (AMD EPYC).", "r²SCAN+rVV10 potentials and edges of a bulk crystal in our DFT code (6 atoms): 5 s on 16 vCPUs (AMD EPYC).", "HSE06 band edges of a bulk crystal in our DFT code (6 atoms): 15 s on 16 vCPUs (AMD EPYC).", "r²SCAN+rVV10 relaxation of a slab in our DFT code, 3 runs (54 to 150 atoms): 51 to 474 s each on 16 vCPUs (AMD EPYC, Intel Xeon).", "r²SCAN+rVV10 single point of a slab in our DFT code, 3 runs (54 to 150 atoms): 38 to 463 s each on 16 vCPUs (AMD EPYC, Intel Xeon)."]}